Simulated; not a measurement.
{"property": "local vibrational modes of a defect", "host": "wurtzite GaN", "formula": "GaN", "defect": "Zn on a site of Ga paired with an interstitial F", "symbol": "Zn_Ga–F_i", "charge": "0", "space_group_of_the_host": "P6_3mc", "series": ["Local modes of an interstitial F paired with another defect, in wurtzite GaN", "Local modes of Zn_Ga–F_i in wurtzite GaN, by charge", "Local modes of Zn_Ga–F_i(0) across hosts"], "method": "Every value is calculated by DFT, and not measured, in the plane-wave PAW program VASP 6.6.1, and is in the meta-GGA r²SCAN unless it's under another method's name. The cell has 156 sites, on the lattice of r²SCAN in our DFT code, with one mean-value k-point, a cutoff of 500 eV and the PAW files F_GW_new, Ga_d_GW, N_GW_new and Zn_GW. Each run began with a rough one in PBEsol. The form and spin that it starts from were the lowest at this charge in HSE06, in a search of many sites, shapes and spins in our DFT code, on an earlier build, in which this charge is stable for some Fermi levels. That leaves out states whose carrier spreads into the host's bands. Such a search misses a lower form in about 4% of cases. r²SCAN relaxed that start, and moved the light atom (F#1) by ±0.02 Å along three axes. The other force constants began as the perfect supercell's in r²SCAN, with guessed springs for new bonds. Those that a local mode needs were then calculated, by further moves along it, until at least 95% of it lay along calculated moves. That analysis is by our own code. To compare methods, r²SCAN, the screened hybrid HSE06 and the GGAs PBEsol and RPBE were each set to relax the defect in a cell of 72 sites with one k-point, and to move it there along the highest of those modes, up to three (only the highest of a degenerate set), allowing for a small change in their shape. All keep that one lattice. Each method's own would change its values. There is no dispersion term, spin–orbit coupling, temperature or zero-point expansion of the lattice.", "lab_check": "For modes of heavier atoms, r²SCAN passed a check against 45 measured lines in semiconductors, with none in an oxide. It found no mode for one. Its harmonic values of the rest were 2.0% off on average and 9% at worst, and its changes between defects in one host were 8% off, with the right sign in 269 of the 270 that were over 3%. HSE06 was about 2% off, and PBEsol and RPBE 3 to 4% too low. Over both H and heavier atoms, 45 isotope shifts were 4.6% off. Most of the measured lines were read in abstracts, reviews and tables, and no mode in a gap of the host's bands was among them.", "known_error": "Most defects' modes in such crystals differ by under 3% between this cell and a smaller one. But among those for which the smaller was given up, as here, they differed by up to 15%, and no cell larger than this one was tried. Harder PAW files at 950 eV changed 115 defects' modes by 0.5% on average and 7% at most. Moving every atom changed three defects' by at most 0.2%. A mode near a band's edge can count as local in one cell and not in another, and one can be missed if it's weakly localised, above all in a gap, or if it lies mostly on a displaced neighbour. Under 1,000 cm⁻¹ HSE06's values, which come from its forces, are now and then rough. ", "definitions": "A local mode here lies outside the perfect crystal's phonon bands (over 1% above their top, or in a gap and 2.5% clear of them), and has at least 30% of its kinetic energy on the light atoms and their neighbours. The defect's other atoms may have modes of their own, which are given apart, and only where they were calculated and lie over 2% above the bands. The point group is that of the atoms within about 3 Å of the defect, to 0.05 Å. Modes that it makes degenerate are given as one, at their mean, since the cell's shape and its k-points can split them, and can lower the point group too. Wavenumbers are harmonic unless they're called anharmonic, and are for each element's commonest isotope. Whether a mode shows in infrared absorption or Raman scattering isn't calculated. A light atom's force constants and own wavenumbers are with every other atom held, along its three principal axes, and aren't lines of a spectrum. Its quartiles are those of the wavenumbers among which its kinetic energy along that axis is shared once all atoms move. Inside the host's bands these are rough, since they rest mostly on the perfect crystal's force constants, and are no sharp lines. A small v is a vacancy.", "notes": ["In the search r²SCAN preferred a somewhat different structure, so in r²SCAN this one may be metastable.", "A smaller cell, of 72 sites, was tried first and given up. A light atom's bond came out 3.8% off the search's.", "PBEsol has no value for a mode that may mix strongly with others in that method, or that it found unstable.", "RPBE has no value for a mode that may mix strongly with others in that method, or that it found unstable."], "structure_in_r²SCAN": {"shape": "One Zn lies 0.68 Å from a 4-fold site of Ga, with 3 N at 1.93 to 1.99 Å, 1 F at 1.94 Å and 1 Ga at 2.73 Å. One F lies between the sites, with 1 N at 1.52 Å and 1 Zn at 1.94 Å. Those two atoms are 1.94 Å apart.", "point_group": "C1", "atoms_Å": {"F#1": "0.000 0.000 0.000", "N#2": "1.491 -0.215 -0.236", "Zn#3": "-1.142 1.334 0.829", "N#4": "-2.392 0.061 -0.053"}, "largest_force_left_eV/Å": 0.006}, "electrons_in_r²SCAN": {"net_spin_μB": 0, "least_gap_within_one_spin_at_the_k_point_eV": 3.08, "energies_of_other_net_spins_above_it_unrelaxed_with_72_sites_and_one_k_point_eV": {"2 μB": 3.28}}, "top_of_the_host's_phonon_bands_in_r²SCAN": "742 cm⁻¹, from the force constants of a perfect cell of 156 sites. Those lack the long-range field of the longest longitudinal optical waves, which may lie higher, or in a gap. Without that field a gap among the optical bands can also close, and a mode in it then isn't listed.", "local_modes": [{"r²SCAN_wavenumber_cm⁻¹": 766, "degeneracy": 1, "lies": "3% above the host's phonon bands, but so near them that the longest longitudinal optical waves, which the cell lacks, may reach it", "motion": "It mainly stretches N#2–F#1.", "shares_of_its_kinetic_energy": {"F#1": 0.38, "N#2": 0.34, "N#4": 0.13}, "moves_for_a_longest_of_1": {"F#1": "-0.85 0.27 0.20", "N#2": "0.99 0.12 -0.07", "N#4": "0.55 -0.25 -0.13"}, "changes_of_bonds_with_those_moves": {"F#1–N#2": 1.87, "F#1–Zn#3": -0.8}, "direction_of_F#1's_move": "77° from the c axis", "isotopes_in_r²SCAN": [{"change": "¹⁵N in place of ¹⁴N at N#2", "wavenumber_cm⁻¹": 759, "shift_cm⁻¹": -7.0}], "by_method_with_72_sites_and_one_k_point_cm⁻¹": {"r²SCAN": 771, "HSE06": 889}, "methods'_range_as_%_of_their_mean": 14.2}, {"r²SCAN_wavenumber_cm⁻¹": 399, "degeneracy": 1, "lies": "in the gap between the host's phonon bands, from 342 to 538 cm⁻¹", "motion": "It mainly stretches Zn#3–F#1.", "shares_of_its_kinetic_energy": {"F#1": 0.4, "N#2": 0.35, "Zn#3": 0.18}, "moves_for_a_longest_of_1": {"F#1": "0.39 -0.75 -0.35", "N#2": "0.87 -0.41 -0.29", "Zn#3": "-0.20 0.23 0.13", "N#4": "0.20 0.10 0.07"}, "changes_of_bonds_with_those_moves": {"F#1–N#2": 0.4, "F#1–Zn#3": 1.23}, "direction_of_F#1's_move": "67° from the c axis", "by_method_with_72_sites_and_one_k_point_cm⁻¹": {"r²SCAN": 402, "HSE06": 407, "PBEsol": 389, "RPBE": 385}, "methods'_range_as_%_of_their_mean": 5.4}], "light_atoms_in_r²SCAN": [{"atom": "F#1", "neighbours_Å": {"N#2": 1.525, "Zn#3": 1.942}, "angle_between_them_°": 138, "principal_axes": [{"axis": "-0.89 0.38 0.26", "force_constant_eV/Å²": 25.5, "own_wavenumber_cm⁻¹": 604, "quartiles_cm⁻¹": [400, 670, 770]}, {"axis": "0.44 0.86 0.26", "force_constant_eV/Å²": 5.09, "own_wavenumber_cm⁻¹": 270, "quartiles_cm⁻¹": [190, 240, 300]}, {"axis": "0.13 -0.35 0.93", "force_constant_eV/Å²": 1.87, "own_wavenumber_cm⁻¹": 164, "quartiles_cm⁻¹": [110, 140, 180]}]}], "bonds_by_method_with_72_sites_and_one_k_point_Å": {"F#1–N#2": {"r²SCAN": 1.526, "HSE06": 1.472, "PBEsol": 1.526, "RPBE": 1.545}}, "host_crystal": {"primitive_cell_Å": ["3.1839 0.0000 0.0000", "-1.5920 2.7574 0.0000", "0.0000 0.0000 5.1846"], "supercell_matrices": {"156 sites": [[3, -1, 1], [-2, -3, 2], [1, -2, -2]], "72 sites": [[-2, 1, 1], [2, -1, 1], [3, 3, 1]]}}, "run_times": ["r²SCAN relaxation, force constants and local modes, in VASP, in the small cell (73 atoms): 3,494 s on 16 vCPUs (Intel Xeon).", "r²SCAN relaxation, force constants and local modes, in VASP, in the main cell (157 atoms): 17,153 s on 16 vCPUs (AMD EPYC).", "r²SCAN relaxation and displacements, in VASP, in the small cell (73 atoms): 656 s on 16 vCPUs (AMD EPYC).", "HSE06 relaxation and displacements, in VASP, in the small cell (73 atoms): 2,683 s on 32 vCPUs (AMD EPYC).", "PBEsol relaxation and displacements, in VASP, in the small cell (73 atoms): 398 s on 16 vCPUs (AMD EPYC).", "RPBE relaxation and displacements, in VASP, in the small cell (73 atoms): 511 s on 16 vCPUs (AMD EPYC).", "r²SCAN single point at another spin, in VASP, in the small cell (73 atoms): 393 s on 16 vCPUs (AMD EPYC)."]}